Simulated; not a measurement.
{"property": "cleavage with guests", "host": "NiAl", "host_structure": "B2", "plane": "(1 1 0)", "guest": "Al on Ni sites", "coverage": "2.16 per nm², which is 1 in 4 of the plane's own cells", "series": ["The cleavage of B2 NiAl on (1 1 0), with guests on Ni sites, 1 in 4 cells", "The cleavage of B2 NiAl on (1 1 0), with Al on Ni sites"], "definition": "The guests lie in an ordered sheet at the cut. The work of separation is the energy to part the crystal at a cut, per unit area, and so is the sum of the two new faces' energies. The rigid one moves the two sides apart with no atom relaxed, and the traction is its slope with the opening. The relaxed work's change for each guest is the guest's energy on the new face less that in the crystal, which is the segregation energy in Rice and Wang's theory of embrittlement. A negative one weakens the crystal. The number of guests is fixed, as in a fast fracture, and every cell is neutral. The relaxed work takes them from their lowest form in the crystal to their lowest on a face, and the rigid one parts the crystal as it has relaxed around them. The rigid values are those of one cut. The cut one layer further along, or one that leaves the guests on the other half, can be weaker. Other defects of the same atoms in the crystal, such as an interstitial guest beside a vacancy, weren't searched, and may be lower. The z axis is the plane's normal, so a slab's upper face is (1 1 0).", "method": "r²SCAN in VASP 6.6.1 (a patched build), on 56 sites that are 14.2 Å thick, in a cell of 7.01 × 7.01 Å at 71°, with about 12.5 Å of vacuum once they're apart. The learned potential PET-MAD ranked the plane's cuts, of which r²SCAN's lowest was taken, and searched the clean faces for a reconstruction in this cell. It then relaxed the guest from the faces' outermost Ni sites, and from each sort of Ni site in the crystal, in 22 relaxations. r²SCAN relaxed the lowest forms, and every value and structure here is DFT's. In the crystal the plane's lattice and the cell's lean were held, and its height relaxed on the coarser mesh, so the traction at no opening isn't quite zero. The guest was given no moment of its own in its relaxations. In the guest's relaxations, the host's own atoms were given moments only on a face whose clean form has some. Proposed forms in which a layer peels off were left out, since in a metastable crystal they begin another phase. So were clean faces on which the search's heat or hard shakes had put an atom on another element's site, or sunk one metal below another, which takes diffusion. The slab's middle, with 8 of its atoms, was held as in the crystal. The rest was relaxed on 15 k-points, and the energy is on 36 k-points, with Methfessel–Paxton smearing of 0.2 eV and, where its faces differ, a dipole correction. A relaxation had that only if the slab has a gap and its two vacuum levels differ by over 1 eV. The closed cell has the same points in the plane, and its cut was opened by lengthening its third vector, with fewer points along that as it opens, which can move the curve's tail by up to 3% of the work. All values are from plane waves to 600 eV and the PAW datasets Ni_sv_GW and Al. Stresses were corrected for the basis's Pulay stress. Moments, parallel on each face, were tried on any d elements among the atoms that lose bonds. A magnetic state is given if it's over 4 meV lower, so where moments are just setting in, a traction can be too high by a few per cent of the peak. PBEsol, RPBE and r²SCAN+rVV10 repeated the key energies, and the traction at r²SCAN's peak, as single points on its structures, strained to their own lattices, but for r²SCAN+rVV10, which is on r²SCAN's. The other functionals had the starting moments of r²SCAN's magnetic states, and tried no others. Bader's charges are from critic2. Neighbours are listed out to 3.02 Å, or to 1.22 times the nearest one's distance if that is more, and gaps are those on the k-mesh. There is no spin–orbit coupling, zero-point motion or temperature.", "known_errors": "Values of this sort haven't been checked against measurements. In a few tests, a finer k-mesh, a thicker slab or single points in a second code, our DFT code, moved a guest's change in the relaxed work by about 0.01 eV, or under 1% of its cell's work. A harder search of 9 random cases moved none by over 0.01 eV. Those forms are included, but a face, or a guest on a site, may have a lower one too. The changes in the rigid work and the traction depend far more on the guest's form, and on how it lies to the cut: with N in AlN, two equally low forms give the first as 0.0 and −1.0 eV. ", "change_in_the_relaxed_work_eV_per_guest": {"r2SCAN": -1.25, "PBEsol": -1.29, "RPBE": -1.13, "r2SCAN+rVV10": -1.3}, "agreement_on_that_change": "The methods agree on the sign. They span 0.17 eV, or 14% of their mean size.", "change_in_the_relaxed_work_percent": {"r2SCAN": -12.2, "PBEsol": -12.3, "RPBE": -13.1, "r2SCAN+rVV10": -11.1}, "change_in_the_rigid_work_eV_per_guest": {"r2SCAN": -0.89, "PBEsol": -0.88, "RPBE": -0.77, "r2SCAN+rVV10": -0.92}, "change_in_the_peak_traction_percent": {"r2SCAN": -5.2, "PBEsol": -6.1, "RPBE": -5.8, "r2SCAN+rVV10": -5.0}, "agreement_on_the_traction's_change": "The methods agree on the sign. They span 1.1 percentage points, or 20% of their mean size.", "relaxed_work_of_separation_J_per_m2": {"with_guests": {"r2SCAN": 3.12, "PBEsol": 3.18, "RPBE": 2.5, "r2SCAN+rVV10": 3.58}, "clean": {"r2SCAN": 3.55, "PBEsol": 3.62, "RPBE": 2.88, "r2SCAN+rVV10": 4.03}}, "peak_traction_GPa": {"with_guests": {"r2SCAN": 26.5, "PBEsol": 25.4, "RPBE": 21.5, "r2SCAN+rVV10": 27.6}, "clean": {"r2SCAN": 28.0, "PBEsol": 27.0, "RPBE": 22.9, "r2SCAN+rVV10": 29.0}}, "cut": {"bonds_broken_in_the_cell": "16 Ni–Al of 2.48 Å, 8 Ni–Ni of 2.86 Å, 8 Al–Al of 2.86 Å", "outermost_atoms": "4 Ni + 4 Al on both faces", "gap_between_its_atomic_planes_ang": 2.02}, "perfect_crystal_r2SCAN": {"space_group": "Pm-3m (221)", "conventional_cell_to_which_the_indices_refer": {"a_ang": 2.86}, "atoms": [{"element": "Ni", "neighbours_ang": "8 Al at 2.477, 6 Ni at 2.860", "bader_charge_e": -1.86}, {"element": "Al", "neighbours_ang": "8 Ni at 2.477, 6 Al at 2.860", "bader_charge_e": 1.86}]}, "guest_in_the_crystal_r2SCAN": {"distance_from_the_cut's_middle_ang": 1.02, "neighbours_ang": "8 Al at 2.602, 2 Ni at 2.716, 4 Ni at 2.816", "bader_charge_e": 0.2, "expansion_along_the_normal_ang": 0.08, "starts_on_the_coarser_mesh": [{"start": "one of the search's", "ended": "as the one given"}], "structure": {"cell_ang": [[5.721, -4.045, 0.0], [5.721, 4.045, 0.0], [0.0, -2.023, 14.236]], "atoms_ang": ["Ni 0.000 1.992 0.973", "Al -1.479 0.001 1.125", "Ni 0.000 4.048 3.052", "Al -1.423 2.023 3.057", "Ni 0.000 6.072 5.077", "Al -1.421 4.044 5.098", "Ni 0.000 8.086 7.125", "Al -1.432 6.070 7.108", "Ni 0.000 10.111 9.150", "Al -1.427 8.092 9.145", "Ni 0.000 12.167 11.230", "Al -1.426 10.113 11.175", "Al -1.488 12.024 13.220", "Ni 2.859 2.024 1.031", "Al 1.479 0.001 1.125", "Ni 2.832 4.044 3.089", "Al 1.423 2.023 3.057", "Ni 2.862 6.065 5.085", "Al 1.421 4.044 5.098", "Ni 2.862 8.093 7.118", "Al 1.432 6.070 7.108", "Ni 2.832 10.115 9.113", "Al 1.427 8.092 9.145", "Ni 2.859 12.134 11.171", "Al 1.426 10.113 11.175", "Ni 2.716 14.158 13.219", "Al 1.488 12.024 13.220", "Ni 5.721 2.054 0.976", "Al 4.295 0.001 1.028", "Ni 5.721 4.041 3.082", "Al 4.294 2.021 3.057", "Ni 5.721 6.060 5.082", "Al 4.289 4.043 5.095", "Ni 5.721 8.099 7.121", "Al 4.300 6.069 7.105", "Ni 5.721 10.118 9.121", "Al 4.298 8.091 9.145", "Ni 5.721 12.104 11.226", "Al 4.242 10.113 11.077", "Ni 5.721 14.158 13.219", "Al 4.233 12.247 13.218", "Ni 8.583 2.024 1.031", "Al 7.147 0.001 1.028", "Ni 8.610 4.044 3.089", "Al 7.148 2.021 3.057", "Ni 8.580 6.065 5.085", "Al 7.153 4.043 5.095", "Ni 8.580 8.093 7.118", "Al 7.142 6.069 7.105", "Ni 8.610 10.115 9.113", "Al 7.144 8.091 9.145", "Ni 8.583 12.134 11.171", "Al 7.200 10.113 11.077", "Ni 8.726 14.158 13.219", "Al 7.209 12.247 13.218", "Al 0.000 14.158 13.219"]}}, "guest_on_a_face_r2SCAN": {"face": "upper", "height_over_the_host's_outermost_atom_ang": 0.25, "neighbours_ang": "2 Ni at 2.612, 4 Al at 2.672, 2 Al at 2.802, 2 Ni at 3.111", "bader_charge_e": 0.44, "work_function_eV": {"upper_face": 4.64, "lower_face": 4.85}, "starts_on_the_coarser_mesh": [{"start": "one of the search's", "ended": "as the one given"}], "structure": {"cell_ang": [[5.721, -4.045, 0.0], [5.721, 4.045, 0.0], [0.0, 0.0, 24.6]], "atoms_ang": ["Ni 0.000 2.024 6.355", "Al -1.431 0.001 6.177", "Ni 0.000 4.042 8.296", "Al -1.431 2.024 8.262", "Ni 0.000 6.070 10.280", "Al -1.431 4.049 10.299", "Ni 0.000 8.092 12.318", "Al -1.431 6.070 12.318", "Ni 0.000 10.115 14.334", "Al -1.428 8.092 14.352", "Ni 0.000 12.118 16.395", "Al -1.465 10.115 16.392", "Al -1.497 11.961 18.494", "Ni 2.859 2.024 6.359", "Al 1.431 0.001 6.177", "Ni 2.860 4.047 8.296", "Al 1.431 2.024 8.262", "Ni 2.863 6.070 10.277", "Al 1.430 4.049 10.299", "Ni 2.860 8.092 12.318", "Al 1.430 6.070 12.318", "Ni 2.835 10.115 14.340", "Al 1.428 8.092 14.352", "Ni 2.860 12.138 16.379", "Al 1.465 10.115 16.392", "Ni 2.581 14.160 18.342", "Al 1.496 11.961 18.494", "Ni 5.721 2.024 6.361", "Al 4.290 0.003 6.177", "Ni 5.721 4.052 8.296", "Al 4.291 2.024 8.264", "Ni 5.721 6.070 10.279", "Al 4.290 4.046 10.299", "Ni 5.721 8.092 12.318", "Al 4.290 6.070 12.318", "Ni 5.721 10.115 14.334", "Al 4.292 8.093 14.352", "Ni 5.721 12.157 16.395", "Al 4.308 10.115 16.321", "Ni 5.721 14.160 18.266", "Al 4.224 12.314 18.494", "Ni 8.582 2.024 6.359", "Al 7.151 0.003 6.177", "Ni 8.581 4.047 8.296", "Al 7.150 2.024 8.264", "Ni 8.578 6.070 10.277", "Al 7.151 4.046 10.299", "Ni 8.581 8.092 12.318", "Al 7.151 6.070 12.318", "Ni 8.606 10.115 14.340", "Al 7.149 8.093 14.352", "Ni 8.581 12.138 16.379", "Al 7.133 10.115 16.321", "Ni 8.860 14.160 18.342", "Al 7.217 12.314 18.494", "Al 0.000 14.160 18.741"]}}, "clean_slab_r2SCAN": {"work_function_eV": 4.87, "largest_move_from_the_crystal's_sites_ang": 0.11}, "rigid_opening_with_guests_r2SCAN": {"columns": ["opening_ang", "energy_J_per_m2", "traction_GPa"], "rows": ["0 | 0.0 | -0.46", "0.25 | 0.306 | 20.8", "0.45 | 0.787 | 26.1", "0.52 | 0.973 | 26.5", "0.65 | 1.316 | 25.7", "0.9 | 1.921 | 22.0", "1.4 | 2.751 | 11.6", "2.2 | 3.223 | 3.13", "apart | 3.438 | –"]}, "rigid_opening_clean_r2SCAN": {"columns": ["opening_ang", "energy_J_per_m2", "traction_GPa"], "rows": ["0 | 0.0 | 0.17", "0.25 | 0.322 | 21.9", "0.45 | 0.831 | 27.7", "0.52 | 1.025 | 28.0", "0.65 | 1.386 | 27.3", "0.9 | 2.027 | 23.4", "1.4 | 2.935 | 13.7", "2.2 | 3.5 | 3.41", "apart | 3.744 | –"]}, "run_times": ["r²SCAN relaxation of the crystal, in VASP (2 atoms): 230 s on 16 vCPUs (AMD EPYC).", "a search of cuts and their faces on the learned potential PET-MAD (14 atoms): 77 s on 16 vCPUs (AMD EPYC).", "r²SCAN relaxation of a slab, in VASP (14 atoms): 1,736 s on 16 vCPUs (AMD EPYC).", "r²SCAN trial of moments, in VASP (14 atoms): 523 s on 16 vCPUs (AMD EPYC).", "r²SCAN relaxation of a slab, from a shake, in VASP (14 atoms): 1,610 s on 16 vCPUs (AMD EPYC).", "a search of faces in a wider cell on the learned potential PET-MAD (56 atoms): 253 s on 16 vCPUs (Intel Xeon).", "r²SCAN relaxation of a slab, in VASP, 3 runs (56 atoms): 1,291 to 4,301 s each on 32 vCPUs (AMD EPYC).", "r²SCAN trial of moments, in VASP (56 atoms): 5,514 s on 32 vCPUs (Intel Xeon).", "r²SCAN relaxation of a slab, from a shake, in VASP (56 atoms): 6,139 s on 32 vCPUs (AMD EPYC).", "a search of a guest's sites on the learned potential PET-MAD (56 atoms): 88 s on 16 vCPUs (AMD EPYC).", "r²SCAN single point of the closed cell, in VASP, 3 runs (56 atoms): 1,421 to 3,356 s each on 32 vCPUs (AMD EPYC).", "r²SCAN single point of a slab, in VASP, 4 runs (56 atoms): 3,327 to 8,475 s each on 32 vCPUs (AMD EPYC).", "r²SCAN single point of a partly opened cut, in VASP, 14 runs (56 atoms): 1,725 to 10,158 s each on 32 vCPUs (AMD EPYC, Intel Xeon).", "PBEsol relaxation of the crystal, in VASP (2 atoms): 21 s on 16 vCPUs (AMD EPYC).", "PBEsol single point of the closed cell, in VASP, 2 runs (56 atoms): 2,145 to 3,093 s each on 32 vCPUs (AMD EPYC, Intel Xeon).", "PBEsol single point of a slab, in VASP, 4 runs (56 atoms): 1,531 to 2,576 s each on 32 vCPUs (AMD EPYC).", "PBEsol single point of a partly opened cut, in VASP, 2 runs (56 atoms): 1,914 to 2,216 s each on 32 vCPUs (AMD EPYC).", "RPBE relaxation of the crystal, in VASP (2 atoms): 35 s on 16 vCPUs (AMD EPYC).", "RPBE single point of the closed cell, in VASP, 2 runs (56 atoms): 1,835 to 2,761 s each on 32 vCPUs (AMD EPYC, Intel Xeon).", "RPBE single point of a slab, in VASP, 4 runs (56 atoms): 2,106 to 2,843 s each on 32 vCPUs (AMD EPYC).", "RPBE single point of a partly opened cut, in VASP, 2 runs (56 atoms): 2,249 to 2,424 s each on 32 vCPUs (AMD EPYC).", "r²SCAN+rVV10 single point of the closed cell, in VASP, 2 runs (56 atoms): 1,613 to 2,933 s each on 32 vCPUs (AMD EPYC).", "r²SCAN+rVV10 single point of a slab, in VASP, 4 runs (56 atoms): 2,456 to 3,312 s each on 32 vCPUs (AMD EPYC).", "r²SCAN+rVV10 single point of a partly opened cut, in VASP, 2 runs (56 atoms): 2,231 to 2,986 s each on 32 vCPUs (AMD EPYC, Intel Xeon).", "r²SCAN relaxation of the crystal with its guest, in VASP (56 atoms): 4,489 s on 32 vCPUs (AMD EPYC)."]}